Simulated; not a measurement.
{"property": "local vibrational modes of a defect", "host": "α-quartz SiO₂", "formula": "SiO2", "defect": "C on a site of Si paired with P on a site of Si", "symbol": "C_Si–P_Si", "charge": "+1", "space_group_of_the_host": "P3_221", "series": ["Local modes of C on a site of Si paired with another defect, in α-quartz SiO₂", "Local modes of C_Si–P_Si in α-quartz SiO₂, by charge", "Local modes of C_Si–P_Si(+1) across hosts"], "method": "Every value is calculated by DFT, and not measured, in the plane-wave PAW program VASP 6.6.1, and is in the meta-GGA r²SCAN unless it's under another method's name. The cell has 72 sites, on the lattice of r²SCAN in our DFT code, with one mean-value k-point, a cutoff of 500 eV and the PAW files C_GW_new, O_GW_new, P_GW and Si. Its charge has a uniform background, and its forces no correction for that. Each run began with a rough one in PBEsol, from neutral atoms, whose mismatch in charge can set off a BRMIX warning there. The form and spin that it starts from were the lowest at this charge in HSE06, in a search of many sites, shapes and spins in our DFT code, on an earlier build, in which this charge is stable for some Fermi levels. That leaves out states whose carrier spreads into the host's bands. Such a search misses a lower form in about 4% of cases. r²SCAN relaxed that start, and moved each light atom (C#1 and P#2) by ±0.02 Å along three axes. The other force constants began as the perfect supercell's in r²SCAN, with guessed springs for new bonds. Those that a local mode needs were then calculated, by further moves along it, until at least 95% of it lay along calculated moves. That analysis is by our own code. To compare methods, the screened hybrid HSE06 and the GGAs PBEsol and RPBE were each set to relax the defect in that cell, and to move it there along the highest of those modes, up to three (only the highest of a degenerate set), allowing for a small change in their shape. All keep that one lattice. Each method's own would change its values. There is no dispersion term, spin–orbit coupling, temperature or zero-point expansion of the lattice.", "lab_check": "For modes of heavier atoms, r²SCAN passed a check against 45 measured lines in semiconductors, with none in an oxide. It found no mode for one. Its harmonic values of the rest were 2.0% off on average and 9% at worst, and its changes between defects in one host were 8% off, with the right sign in 269 of the 270 that were over 3%. HSE06 was about 2% off, and PBEsol and RPBE 3 to 4% too low. Over both H and heavier atoms, 45 isotope shifts were 4.6% off. Most of the measured lines were read in abstracts, reviews and tables, and no mode in a gap of the host's bands was among them.", "known_error": "In 95 defects in oxides, nitrides and other crystals with wide gaps, a cell of about twice this size changed local modes by 0.5% on average and 2.6% at most, but for one that relaxed otherwise. A 2×2×2 k-mesh changed those of about 120 defects by 0.2% on average and 3% at most. Harder PAW files at 950 eV changed 115 defects' modes by 0.5% on average and 7% at most. Moving every atom changed three defects' by at most 0.2%. A mode near a band's edge can count as local in one cell and not in another, and one can be missed if it's weakly localised, above all in a gap, or if it lies mostly on a displaced neighbour. Under 1,000 cm⁻¹ HSE06's values, which come from its forces, are now and then rough. ", "definitions": "A local mode here lies outside the perfect crystal's phonon bands (over 1% above their top, or in a gap and 2.5% clear of them), and has at least 30% of its kinetic energy on the light atoms and their neighbours. The defect's other atoms may have modes of their own, which are given apart, and only where they were calculated and lie over 2% above the bands. The point group is that of the atoms within about 3 Å of the defect, to 0.05 Å. Modes that it makes degenerate are given as one, at their mean, since the cell's shape and its k-points can split them, and can lower the point group too. Wavenumbers are harmonic unless they're called anharmonic, and are for each element's commonest isotope. Whether a mode shows in infrared absorption or Raman scattering isn't calculated. A light atom's force constants and own wavenumbers are with every other atom held, along its three principal axes, and aren't lines of a spectrum. Its quartiles are those of the wavenumbers among which its kinetic energy along that axis is shared once all atoms move. Inside the host's bands these are rough, since they rest mostly on the perfect crystal's force constants, and are no sharp lines. A small v is a vacancy.", "structure_in_r²SCAN": {"shape": "One C lies 0.67 Å from a 4-fold site of Si, with 3 O at 1.28 to 1.29 Å. One P lies on a 4-fold site of Si, with 4 O at 1.46 to 1.58 Å. Those two atoms are 3.69 Å apart.", "point_group": "C1", "atoms_Å": {"C#1": "0.000 0.000 0.000", "P#2": "1.772 2.308 -2.270", "O#3": "-0.510 -0.816 -0.837", "O#4": "-0.634 1.090 0.213", "O#5": "1.029 -0.283 0.720", "O#6": "1.328 1.010 -1.764", "O#7": "3.214 2.263 -2.869", "O#8": "1.805 3.442 -1.184", "O#9": "0.858 2.898 -3.409"}, "largest_force_left_eV/Å": 0.01}, "electrons_in_r²SCAN": {"net_spin_μB": 0, "least_gap_within_one_spin_at_the_k_point_eV": 5.32, "energies_of_other_net_spins_above_it_unrelaxed_eV": {"2 μB": 5.96}}, "top_of_the_host's_phonon_bands_in_r²SCAN": "1226 cm⁻¹, from the force constants of a perfect cell of 144 sites. Those lack the long-range field of the longest longitudinal optical waves, which may lie higher, or in a gap. Without that field a gap among the optical bands can also close, and a mode in it then isn't listed.", "local_modes": [{"r²SCAN_wavenumber_cm⁻¹": 1534, "degeneracy": 1, "lies": "25% above the host's phonon bands", "shares_of_its_kinetic_energy": {"C#1": 0.67, "O#3": 0.2, "O#4": 0.08}, "moves_for_a_longest_of_1": {"C#1": "0.10 0.80 0.60", "O#3": "-0.15 -0.30 -0.33", "O#4": "0.12 -0.27 -0.08", "O#5": "-0.05 -0.03 -0.06"}, "changes_of_bonds_with_those_moves": {"C#1–O#3": 1.41, "C#1–O#4": -1.03, "C#1–O#5": -0.31}, "direction_of_C#1's_move": "53° from the c axis", "isotopes_in_r²SCAN": [{"change": "¹³C in place of ¹²C at C#1", "wavenumber_cm⁻¹": 1494, "shift_cm⁻¹": -39.7}, {"change": "¹⁸O in place of ¹⁶O at O#3", "wavenumber_cm⁻¹": 1520, "shift_cm⁻¹": -13.3}], "by_method_cm⁻¹": {"r²SCAN": 1534, "HSE06": 1576, "PBEsol": 1514, "RPBE": 1476}, "methods'_range_as_%_of_their_mean": 6.5}, {"r²SCAN_wavenumber_cm⁻¹": 1505, "degeneracy": 1, "lies": "23% above the host's phonon bands", "shares_of_its_kinetic_energy": {"C#1": 0.66, "O#5": 0.14, "O#4": 0.12, "O#3": 0.04}, "moves_for_a_longest_of_1": {"C#1": "-0.80 0.43 -0.41", "O#3": "0.10 0.11 0.15", "O#4": "0.18 -0.31 -0.06", "O#5": "0.31 -0.13 0.21"}, "changes_of_bonds_with_those_moves": {"C#1–O#3": -0.52, "C#1–O#4": -1.06, "C#1–O#5": 1.36}, "direction_of_C#1's_move": "66° from the c axis", "isotopes_in_r²SCAN": [{"change": "¹³C in place of ¹²C at C#1", "wavenumber_cm⁻¹": 1466, "shift_cm⁻¹": -38.5}], "by_method_cm⁻¹": {"r²SCAN": 1505, "HSE06": 1550, "PBEsol": 1488, "RPBE": 1451}, "methods'_range_as_%_of_their_mean": 6.6}, {"r²SCAN_wavenumber_cm⁻¹": 1300, "degeneracy": 1, "lies": "6% above the host's phonon bands", "motion": "It mainly stretches O#6–P#2.", "shares_of_its_kinetic_energy": {"O#6": 0.48, "P#2": 0.37, "O#5": 0.02, "O#3": 0.02, "O#4": 0.02}, "moves_for_a_longest_of_1": {"C#1": "-0.02 -0.04 0.08", "P#2": "0.22 0.55 -0.21", "O#3": "0.07 0.15 0.12", "O#4": "0.08 -0.17 -0.08", "O#5": "-0.14 0.10 -0.12", "O#6": "-0.31 -0.88 0.36", "O#7": "-0.16 -0.03 0.09", "O#8": "-0.04 -0.13 -0.09", "O#9": "0.05 -0.06 0.08"}, "changes_of_bonds_with_those_moves": {"C#1–O#3": -0.18, "C#1–O#4": -0.19, "C#1–O#5": -0.23, "P#2–O#6": 1.63, "P#2–O#7": -0.44, "P#2–O#8": -0.41, "P#2–O#9": -0.34}, "direction_of_P#2's_move": "70° from the c axis", "isotopes_in_r²SCAN": [{"change": "¹⁸O in place of ¹⁶O at O#6", "wavenumber_cm⁻¹": 1268, "shift_cm⁻¹": -31.8}], "by_method_cm⁻¹": {"r²SCAN": 1300, "HSE06": 1323, "PBEsol": 1271, "RPBE": 1259}, "methods'_range_as_%_of_their_mean": 5.0}, {"r²SCAN_wavenumber_cm⁻¹": 1008, "degeneracy": 1, "lies": "in the gap between the host's phonon bands, from 861 to 1062 cm⁻¹", "shares_of_its_kinetic_energy": {"O#9": 0.43, "O#8": 0.2, "P#2": 0.13}, "moves_for_a_longest_of_1": {"P#2": "0.22 0.05 0.32", "O#7": "-0.06 -0.02 0.08", "O#8": "-0.17 -0.52 -0.40", "O#9": "-0.78 0.16 -0.61"}, "changes_of_bonds_with_those_moves": {"P#2–O#7": -0.16, "P#2–O#8": -0.91, "P#2–O#9": 1.29}, "isotopes_in_r²SCAN": [{"change": "¹⁸O in place of ¹⁶O at O#9", "wavenumber_cm⁻¹": 980, "shift_cm⁻¹": -28.1}]}], "light_atoms_in_r²SCAN": [{"atom": "C#1", "neighbours_Å": {"O#3": 1.275, "O#4": 1.279, "O#5": 1.288}, "principal_axes": [{"axis": "-0.02 0.85 0.53", "force_constant_eV/Å²": 76.6, "own_wavenumber_cm⁻¹": 1317, "quartiles_cm⁻¹": [800, 1530, 1530]}, {"axis": "0.81 -0.30 0.51", "force_constant_eV/Å²": 72.5, "own_wavenumber_cm⁻¹": 1282, "quartiles_cm⁻¹": [860, 1500, 1500]}, {"axis": "0.59 0.43 -0.68", "force_constant_eV/Å²": 17.4, "own_wavenumber_cm⁻¹": 628, "quartiles_cm⁻¹": [480, 690, 690]}]}, {"atom": "P#2", "neighbours_Å": {"O#6": 1.463, "O#7": 1.562, "O#8": 1.57, "O#9": 1.575}, "principal_axes": [{"axis": "-0.37 -0.87 0.34", "force_constant_eV/Å²": 89.3, "own_wavenumber_cm⁻¹": 886, "quartiles_cm⁻¹": [280, 620, 1300]}, {"axis": "-0.93 0.33 -0.18", "force_constant_eV/Å²": 53.1, "own_wavenumber_cm⁻¹": 683, "quartiles_cm⁻¹": [300, 620, 820]}, {"axis": "-0.04 0.38 0.93", "force_constant_eV/Å²": 52.0, "own_wavenumber_cm⁻¹": 676, "quartiles_cm⁻¹": [300, 650, 810]}]}], "bonds_by_method_Å": {"mean from C#1 to O#3, O#4 and O#5": {"r²SCAN": 1.281, "HSE06": 1.275, "PBEsol": 1.286, "RPBE": 1.294}, "P#2–O#6": {"r²SCAN": 1.463, "HSE06": 1.459, "PBEsol": 1.474, "RPBE": 1.478}}, "host_crystal": {"primitive_cell_Å": ["4.9192 0.0000 0.0000", "-2.4596 4.2602 0.0000", "0.0000 0.0000 5.4160"], "supercell_matrices": {"72 sites": [[-1, -2, -1], [1, 2, -1], [2, 0, -1]]}}, "run_times": ["r²SCAN relaxation, force constants and local modes, in VASP, in the small cell (72 atoms): 2,443 s on 16 vCPUs (AMD EPYC).", "HSE06 relaxation and displacements, in VASP, in the small cell (72 atoms): 3,943 s on 16 vCPUs (AMD EPYC).", "PBEsol relaxation and displacements, in VASP, in the small cell (72 atoms): 542 s on 16 vCPUs (AMD EPYC).", "RPBE relaxation and displacements, in VASP, in the small cell (72 atoms): 678 s on 16 vCPUs (AMD EPYC).", "r²SCAN single point at another spin, in VASP, in the small cell (72 atoms): 258 s on 16 vCPUs (AMD EPYC)."]}